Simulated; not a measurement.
{"formula": "Rb2H4TeO6", "space_group": "C2/c", "property": "Bader charges", "method": {"name": "r²SCAN+rVV10, with Bader's analysis of the density", "program": "our DFT code", "known_error": "In our tests on over 100 crystals, our DFT code's and VASP's mean charges of an element differed by 0.01 e in the median, and by about 0.3 e at most, in perchlorates, where our DFT code's match a calculation with all the electrons."}, "notes": ["A Bader charge is not an oxidation state: in a salt it's usually smaller, and in an alloy it also counts how the atoms share the space.", "Our own script averages the atoms' charges, and gives any maximum of the density on a bond between two like atoms of a non-metal or metalloid to those atoms.", "The values leave out spin–orbit coupling.", "The remaining notes are on the crystal's structure and ground state.", "The gap in r²SCAN+rVV10 is typically 20 to 30% too narrow, by our tests."], "values": {"mean_charges_e": {"Rb": 0.89, "H": 0.62, "Te": 3.4, "O": -1.28}, "mean_basin_volumes_Å3": {"Rb": 27.4, "H": 1.6, "Te": 8.7, "O": 17.0}}, "structure": {"cell": {"a": 6.844, "b": 11.719, "c": 9.011, "beta": 96.8}, "sites": [["Rb", "4e", 0, 0.1361, 0.25], ["Rb", "4e", 0, 0.8037, 0.25], ["H", "8f", 0.0434, 0.3722, 0.0261], ["H", "8f", 0.2136, 0.4549, 0.4823], ["Te", "4e", 0, 0.4795, 0.25], ["O", "8f", 0.0991, 0.3543, 0.1308], ["O", "8f", 0.1054, 0.4122, 0.6291], ["O", "8f", 0.2476, 0.0316, 0.6199]], "relaxed_in": "r²SCAN+rVV10", "starting_structure": "a guess, made by putting other elements into another crystal's structure, and relaxing or resizing it with learned potentials"}, "ground_state": {"method": "r²SCAN+rVV10", "program": "our DFT code", "energy_above_hull_meV_per_atom": 0, "magnetic_order": "none"}, "notes_on_the_results": {"notes": ["The basins leave out 4% of the cell, where the density is under 0.001 electrons per bohr³."]}, "run_times": {"this_property": ["Our DFT code, r²SCAN+rVV10 single point with Bader charges (26 atoms, 120 k-points): 15 s on 16 vCPUs (AMD EPYC)."]}}